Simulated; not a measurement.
{"title": "Ordered monolayers of R–SH (R = benzyl) on bare Mo(110)", "method": "Plane-wave PAW DFT in VASP 6.6.1, at 0 K with no vibrations. rev-vdW-DF2 relaxed the structures, and r²SCAN+rVV10, optB88-vdW and BEEF-vdW are single points on those. The three vdW-DFs use VASP's recommended PAW datasets at 500 eV, and r²SCAN+rVV10 harder ones at 600 eV. The single points have real-space projectors, a dipole correction and on a metal a finer mesh of k-points than the relaxations. Smearing is Gaussian, of 0.15 eV on a metal and otherwise 0.03, and energies are extrapolated to none. At each density, rigid molecules with extended chains were packed from random starts, the learned potential PET-MAD-S with D3 relaxed and varied the best of those, and DFT relaxed the lowest few. The free molecule is the lowest of up to four conformers, with its chain extended. Further searches started with a ring lying flat on the face, and at each density also with an upright molecule beside it. That one had to stay bound to the face.", "known_errors": "This kind of calculation missed our marks against measured monolayers, each of which was compared at its measured density, or else at the one with the lowest energy per molecule. For 33 layers the change of work function was off by 0.5 to 0.6 eV (69 to 87%, by the functional), mostly too negative, which is about as poor as guessing one value. Only 8 of those were measured from a clean face, and there rev-vdW-DF2 was off by 0.4 eV (56%). The tilts of 22 were off by 23° (109%), mostly too large. The thicknesses of 13 were off by 18%, and the densities of 18 by 19%, both mostly too small. The energies are unchecked. A second, harder search of 55 random layers found a packing over 0.1 eV lower for 3 of them, by up to 0.3 eV (16%). It moved their changes of work function, which depend strongly on the packing, by about 0.14 eV (12%) on average, and by up to 1.6 eV. Finer k-points moved 16 layers' energies by at most 0.02 eV (0.3% on average). The layer is a perfect crystal with at most three molecules in its cell, on a flat face. So small a cell can space the heads unevenly, which overstates a layer's crowding. A real layer has disordered chains, domains and pinholes, and may rebuild the face, as thiolates do on Cu, Ag and Au by binding adatoms. The search started from the stated form of the head, with acidic protons free to move, so another form may be lower. No barrier to forming the layer, or to its falling apart, was calculated. The energies leave out the entropy that a gas loses on binding, and any solvent, so they don't by themselves say which density forms. ", "face": {"name": "bare Mo(110)", "made": "The slab was cut from the bulk crystal, with 4 atomic layers. The lowest 2 are held at the bulk's places. It keeps the lattice constants of r²SCAN+rVV10, and was relaxed again in each layer's own cell."}, "molecule": {"formula": "C₇H₈S", "smiles": "SCc1ccccc1", "R": "benzyl"}, "equation": "R–SH → RS* + ½ H₂", "notation": "* marks what is on the face, and a negative energy is downhill from the clean face and the gas. A tilt is from the face's normal, and the thickness runs from the clean face's highest atom to each molecule's highest, both other than H, and is averaged over the cell's molecules. The change of work function is that of the vacuum level over the face, against that under the slab.", "layers": [{"molecules_per_nm²": 4.77, "area_per_molecule_Å²": 21.0, "molecules_in_the_cell": 2, "k_points": "6×7", "energy_of_the_equation_per_molecule_eV": {"rev-vdW-DF2": -2.77, "r²SCAN+rVV10": -2.97, "optB88-vdW": -2.87, "BEEF-vdW": -2.2}, "energy_per_area_in_rev-vdW-DF2_eV_per_nm²": -13.2, "change_of_work_function_eV": {"rev-vdW-DF2": -1.65, "r²SCAN+rVV10": -1.71, "optB88-vdW": -1.6, "BEEF-vdW": -1.49}, "work_function_of_the_clean_slab_eV": {"rev-vdW-DF2": 4.85, "r²SCAN+rVV10": 4.77, "optB88-vdW": 4.84, "BEEF-vdW": 4.79}, "tilt_of_each_tail_degrees": [40, 42], "thickness_Å": 6.9, "each_molecule's_bonds_to_the_face_Å": ["S–Mo 2.42, S–Mo 2.43, S–Mo 2.52", "S–Mo 2.48, S–Mo 2.49, S–Mo 2.50"], "packings_relaxed_with_the_potential": 78, "DFT's_other_packings_above_it_eV_per_molecule": [0.02, 0.04]}, {"molecules_per_nm²": 4.09, "area_per_molecule_Å²": 24.5, "molecules_in_the_cell": 2, "k_points": "4×9", "energy_of_the_equation_per_molecule_eV": {"rev-vdW-DF2": -2.9, "r²SCAN+rVV10": -3.12, "optB88-vdW": -2.98, "BEEF-vdW": -2.45}, "energy_per_area_in_rev-vdW-DF2_eV_per_nm²": -11.8, "change_of_work_function_eV": {"rev-vdW-DF2": -1.47, "r²SCAN+rVV10": -1.52, "optB88-vdW": -1.43, "BEEF-vdW": -1.32}, "work_function_of_the_clean_slab_eV": {"rev-vdW-DF2": 4.84, "r²SCAN+rVV10": 4.77, "optB88-vdW": 4.85, "BEEF-vdW": 4.8}, "tilt_of_each_tail_degrees": [56, 38], "thickness_Å": 6.6, "each_molecule's_bonds_to_the_face_Å": ["S–Mo 2.41, S–Mo 2.43, S–Mo 2.56, S–Mo 2.97", "S–Mo 2.43, S–Mo 2.48, S–Mo 2.49"], "packings_relaxed_with_the_potential": 78, "DFT's_other_packings_above_it_eV_per_molecule": [0.0, 0.02, 0.08]}, {"molecules_per_nm²": 3.58, "area_per_molecule_Å²": 28.0, "molecules_in_the_cell": 2, "k_points": "5×7", "energy_of_the_equation_per_molecule_eV": {"rev-vdW-DF2": -3.33, "r²SCAN+rVV10": -3.53, "optB88-vdW": -3.22, "BEEF-vdW": -2.43}, "energy_per_area_in_rev-vdW-DF2_eV_per_nm²": -11.9, "change_of_work_function_eV": {"rev-vdW-DF2": -1.51, "r²SCAN+rVV10": -1.59, "optB88-vdW": -1.47, "BEEF-vdW": -1.34}, "work_function_of_the_clean_slab_eV": {"rev-vdW-DF2": 4.85, "r²SCAN+rVV10": 4.77, "optB88-vdW": 4.86, "BEEF-vdW": 4.8}, "tilt_of_each_tail_degrees": [101, 55], "thickness_Å": 4.6, "each_molecule's_bonds_to_the_face_Å": ["C–Mo 2.23, C–Mo 2.24, C–Mo 2.37, S–Mo 2.42, C–Mo 2.46, C–Mo 2.48, C–Mo 2.50, C–Mo 2.51, S–Mo 2.52, C–Mo 2.58, C–Mo 2.64, C–Mo 2.70, S–Mo 2.71", "S–Mo 2.44, S–Mo 2.44, S–Mo 2.45"], "packings_relaxed_with_the_potential": 69, "doubts": ["Some of these results are doubtful; see the notes after them."], "notes_on_the_results": {"doubts": ["A ring has leant over, and binds the metal through its own carbons, so its values are unlike an upright layer's, which in BEEF-vdW is often the lower."]}}], "between_the_densities": {"molecules_per_nm²_with_the_lowest_energy_per_molecule": {"rev-vdW-DF2": 3.58, "r²SCAN+rVV10": 3.58, "optB88-vdW": 3.58, "BEEF-vdW": 4.09}, "one_density_is_within_0.05_eV_of_the_lowest_in_every_method": true, "energy_of_each_added_molecule_eV": {"from 3.58 to 4.09 per nm²": {"rev-vdW-DF2": 0.1, "r²SCAN+rVV10": -0.2, "optB88-vdW": -1.3, "BEEF-vdW": -2.5}, "from 4.09 to 4.77 per nm²": {"rev-vdW-DF2": -2.0, "r²SCAN+rVV10": -2.1, "optB88-vdW": -2.2, "BEEF-vdW": -0.7}}, "note": "An added molecule's energy is a small difference between two layers, which magnifies their errors several times."}, "structure_of_one_layer": {"molecules_per_nm²": 4.77, "cell_Å": [[-4.538, 5.134, 0.0], [-3.63, -5.134, 0.0], [0.0, 0.0, 30.0]], "atoms_Å": ["Mo -3.63 -1.28 1.00 held", "Mo -2.72 0.00 3.22 held", "Mo -1.83 1.29 5.39", "Mo -4.52 -2.61 7.59", "Mo -4.54 1.28 1.00 held", "Mo -3.63 2.57 3.22 held", "Mo -6.35 -1.29 5.48", "Mo -5.47 0.03 7.70", "Mo -0.91 -1.28 1.00 held", "Mo 0.00 0.00 3.22 held", "Mo -2.71 -3.85 5.47", "Mo -1.75 -2.60 7.64", "Mo -1.82 1.28 1.00 held", "Mo -4.54 -2.57 3.22 held", "Mo -3.63 -1.28 5.44", "Mo -2.76 0.02 7.61", "Mo -6.35 -1.28 1.00 held", "Mo -5.45 0.00 3.22 held", "Mo -4.53 1.28 5.44", "Mo -3.60 2.54 7.69", "Mo -2.72 -3.85 1.00 held", "Mo -1.82 -2.57 3.22 held", "Mo -0.91 -1.28 5.47", "Mo -0.04 0.03 7.59", "S -3.25 -1.56 9.38", "C -3.51 -0.83 11.11", "C -3.94 -1.74 12.21", "C -5.01 -2.64 12.05", "C -5.46 -3.38 13.14", "C -4.87 -3.23 14.40", "C -3.79 -2.36 14.56", "C -3.33 -1.63 13.46", "H -4.29 -0.08 10.87", "H -2.58 -0.31 11.34", "H -5.49 -2.75 11.08", "H -6.31 -4.05 13.02", "H -5.25 -3.81 15.25", "H -3.31 -2.25 15.53", "H -2.47 -0.96 13.59", "S -3.30 4.21 9.50", "C -4.35 4.84 10.96", "C -4.52 3.83 12.05", "C -4.23 4.18 13.38", "C -4.45 3.27 14.42", "C -4.95 2.00 14.15", "C -5.22 1.64 12.83", "C -5.02 2.54 11.79", "H -5.30 5.12 10.48", "H -3.86 5.76 11.30", "H -3.85 5.18 13.61", "H -4.22 3.57 15.45", "H -5.11 1.28 14.96", "H -5.59 0.63 12.61", "H -5.25 2.26 10.76"]}, "run_times": ["rev-vdW-DF2 relaxation of a molecule in VASP, with the learned potential PET-MAD-S choosing the steps, 2 runs (16 atoms): 227 to 473 s each on 32 vCPUs (AMD EPYC).", "single points of a molecule in VASP, in rev-vdW-DF2, optB88-vdW, BEEF-vdW (16 atoms): 255 s on 32 vCPUs (AMD EPYC).", "single points of a molecule in VASP, in r²SCAN+rVV10 (16 atoms): 181 s on 32 vCPUs (AMD EPYC).", "rev-vdW-DF2 relaxation of a molecule in VASP, with the learned potential PET-MAD-S choosing the steps (2 atoms): 160 s on 8 vCPUs (AMD EPYC).", "single points of a molecule in VASP, in rev-vdW-DF2, optB88-vdW, BEEF-vdW (2 atoms): 206 s on 8 vCPUs (AMD EPYC).", "single points of a molecule in VASP, in r²SCAN+rVV10 (2 atoms): 183 s on 8 vCPUs (AMD EPYC).", "search over packings with the learned potential PET-MAD-S and D3, 5 runs (54 to 62 atoms): 346 to 540 s each on 32 vCPUs (AMD EPYC).", "rev-vdW-DF2 relaxation in VASP, with the learned potential PET-MAD-S choosing the steps, 8 runs (54 to 62 atoms): 716 to 5,898 s each on 32 vCPUs (AMD EPYC, Intel Xeon).", "rev-vdW-DF2 relaxation in VASP, with the learned potential PET-MAD-S choosing the steps, 15 runs (16 to 32 atoms): 693 to 2,724 s each on 16 vCPUs (AMD EPYC, Intel Xeon).", "single points in VASP, in rev-vdW-DF2, optB88-vdW, BEEF-vdW, 6 runs (54 to 62 atoms): 2,327 to 3,101 s each on 32 vCPUs (AMD EPYC, Intel Xeon).", "single points in VASP, in rev-vdW-DF2, optB88-vdW, BEEF-vdW, 6 runs (24 to 32 atoms): 1,991 to 4,872 s each on 16 vCPUs (AMD EPYC, Intel Xeon).", "single points in VASP, in r²SCAN+rVV10, 6 runs (24 to 62 atoms): 1,952 to 5,638 s each on 32 vCPUs (AMD EPYC, Intel Xeon).", "single points in VASP, in rev-vdW-DF2, with spin, 3 runs (54 to 62 atoms): 625 to 1,152 s each on 32 vCPUs (AMD EPYC, Intel Xeon).", "search over packings with the learned potential PET-MAD-S and D3, 2 runs (31 atoms): 156 to 185 s each on 16 vCPUs (AMD EPYC, Intel Xeon)."]}